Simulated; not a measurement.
{"material": "P6₃/mmc LiO(0001) on Fm-3m Li₂O(111)", "family": "junctions of semiconductors and insulators", "design": {"substrate": "Li2O", "film": "LiO", "fit": 1}, "method": "One abrupt interface between two stoichiometric slabs in vacuum, at 0 K, with the film strained to the substrate. Indices are on the axes of each space group's standard setting. Each crystal was relaxed beforehand in r²SCAN+rVV10 in VASP. The learned potential PET-MAD ranked its faces and endings, and with D3 chose the arrangement, and but for magnetic metals and some other magnets set the film's thinning and inner displacements and each slab's far face, which DFT holds as they are. r²SCAN+rVV10 in our DFT code (PAW, 480 eV, dipole correction) relaxed up to 6 Å on each side of the interface, and the same atoms of each slab alone, for up to three pairs of endings. The values are those of the pair with the highest work of separation less the cost of its two cuts, which is the potential's less what the bare slabs gain in DFT. Band edges are those of the unstrained bulk crystals in HSE06, plus any spin–orbit shift from r²SCAN in VASP, lined up by the atoms' potentials in each slab's middle, and followed to the interface along any field there.", "check_against_measurements": {"summary": "The valence offsets were compared with published measurements on 103 pairs, whatever face was measured, and the conduction offsets on 40, many of them derived from measured gaps. They were 0.91 and 0.93 eV off (root mean square). Half of the valence offsets were within 0.38 eV, but 19 missed by over 1 eV, and the worst by 3.9 eV. Sorted afterwards, those with a face that is said to be made neutral by a partly filled plane, or with a warning of a field, did no better than predicting no change, and those with a gap of over 6 eV were about 1.2 eV off. The work and the dipole are unchecked. About a fifth of the library was added after this comparison: most of its magnets, ordered alloys and semimetals, every crystal of over 24 atoms, and those with Pr, Nd or a noble gas.", "properties": {"valence offset": {"bar": "missed, with a mean error in a change of 0.92 eV, against a bar of 0.35 and 1.76 for predicting no change", "least_change_taken_as_resolved": "0.95 eV"}, "conduction offset": {"bar": "missed, with a mean error in a change of 0.70 eV, against a bar of 0.35 and 1.42 for predicting no change", "least_change_taken_as_resolved": "0.95 eV"}}}, "known_limit": "Our DFT code often warns that a k-mesh, which is shifted off Γ, lacks the crystal's symmetry. For 107 bulk crystals with that warning, the HSE06 gaps were within 0.1 eV of VASP's. Its effect on the slabs is untested.", "warnings": ["Nothing tests how far the two crystals would react in time, or whether this interface could be grown. Other faces, endings or oxygen contents can give very different values."], "caution": "Some of these results are doubtful; see the notes after them.", "substrate": {"formula": "Li2O", "space_group": "Fm-3m", "lattice_lengths_A": [4.565, 4.565, 4.565], "face": "(111)", "cells_in_the_ending": 1, "outer_planes_before_relaxing": "Li, O at 0.7 Å, Li at 1.3 Å, Li at 2.6 Å", "on_the_relaxed_bare_face": "each element's outermost atom lies at a depth of 0.0 Å for Li and 0.6 Å for O", "hse06_gap_eV": 6.67, "r2scan_rvv10_gap_without_spin_orbit_coupling_eV": 5.72, "spin_orbit_coupling_included": false, "bare_ionisation_energy_eV": 4.97, "bare_electron_affinity_eV": -1.69}, "film": {"formula": "LiO", "space_group": "P6_3/mmc", "lattice_lengths_A": [3.1, 3.1, 7.562], "face": "(0001)", "cells_in_the_ending": 2, "outer_planes_before_relaxing": "Li, O₂ at 1.1 Å, Li₂ at 1.9 Å, O₂ at 2.7 Å", "on_the_relaxed_bare_face": "each element's outermost atom lies at a depth of 0.0 Å for Li and 0.5 Å for O", "note": "The lattice lengths are the unstrained crystal's, and the bare levels the strained film's.", "hse06_gap_eV": 4.36, "r2scan_rvv10_gap_without_spin_orbit_coupling_eV": 2.72, "spin_orbit_coupling_included": false, "bare_ionisation_energy_eV": 4.68, "bare_electron_affinity_eV": 0.31}, "fit": "2 cells of LiO(0001) on 2 of Li₂O(111), with [2-1-10] along [10-1], in 18.0 Å² and 82 atoms; the film is strained by +4.1% and +4.1% in the plane and −0.4% along its normal", "values": {"valence_offset_eV": -0.37, "conduction_offset_eV": -2.67, "work_of_separation_J_per_m2": 1.11, "shortest_distance_across_A": 1.85, "interface_dipole_eV": -0.67, "alignment": "staggered (type II), with the lower conduction edge in LiO and the higher valence edge in Li₂O"}, "standard_errors": {}, "definitions": {"valence_offset_eV": "The film's valence edge less the substrate's.", "conduction_offset_eV": "The film's conduction edge less the substrate's.", "work_of_separation_J_per_m2": "The energy to part the interface into two relaxed slabs, with the film still strained.", "shortest_distance_across_A": "The shortest distance between an atom of the substrate and one of the film.", "interface_dipole_eV": "How far joining raises the film's levels against the substrate's, from where a common vacuum level puts them."}, "search": ["the learned potential PET-MAD, with D3's dispersion, relaxed 32 placings, and has a work of separation of 1.33 J/m² for this one", "Li₂O ends, before relaxing and in one cell of its face, in Li, O at 0.7 Å, Li at 1.3 Å, Li at 2.6 Å", "LiO(0001) is made neutral by a partly filled outer plane, and ends, before relaxing and in 2 cells of its face, in Li, O₂ at 1.1 Å, Li₂ at 1.9 Å, O₂ at 2.7 Å"], "other_endings": [], "bonding": "shortest distance across 1.85 Å (Li–O, the film's atom first); contacts within 1.17 times their covalent radii and 0.7 Å of both atoms' shortest: Li–O 5.5 per nm² at 1.85 Å, O–Li 11.1 per nm² at 1.98–2.02 Å, Li–Li 16.6 per nm² at 2.36–2.37 Å", "structure": {"cell_A": [[3.228, 0.0, 0.0], [0.0, 5.591, 0.0], [0.0, 0.0, 50.4]], "symbols": "Li O Li Li O Li Li O Li Li O Li Li O Li Li O Li Li O Li Li O Li Li O Li Li O Li Li O Li Li O Li Li O Li Li O Li Li O O Li Li O O Li Li O O Li Li O O Li Li O O Li Li O O Li Li O O Li Li O O Li Li O O Li Li O O Li", "substrate_atoms": 42, "positions_from_the_learned_potential_A": [[0.0, 1.86, 7.15], [1.62, 2.79, 7.78], [1.62, 0.93, 8.44], [1.61, 2.79, 9.75], [1.62, 0.93, 10.41], [0.0, 1.86, 11.05], [1.61, 0.93, 12.36], [3.23, 1.86, 13.02], [1.61, 2.8, 13.68], [3.23, 1.86, 14.99], [1.61, 2.8, 15.65], [1.61, 0.93, 16.31], [1.61, 2.8, 17.63], [1.61, 0.93, 18.29], [3.23, 1.86, 18.95], [1.61, 0.94, 20.25], [3.23, 1.87, 20.92], [1.61, 2.77, 21.58], [3.23, 1.85, 22.95], [3.22, 5.58, 23.44], [1.61, 0.69, 24.26], [1.62, 4.66, 7.15], [0.0, 5.59, 7.78], [0.0, 3.73, 8.44], [0.0, 5.59, 9.75], [0.0, 3.73, 10.41], [1.61, 4.66, 11.05], [3.23, 3.73, 12.36], [1.61, 4.66, 13.02], [0.0, 5.59, 13.68], [1.61, 4.66, 14.99], [0.0, 5.59, 15.65], [3.23, 3.73, 16.31], [0.0, 5.59, 17.63], [0.0, 3.73, 18.29], [1.61, 4.66, 18.95], [3.23, 3.72, 20.26], [1.61, 4.65, 20.88], [3.22, 0.02, 21.53], [1.61, 4.66, 22.79], [1.61, 2.82, 23.6], [3.23, 3.88, 24.16], [3.22, 5.58, 43.25], [3.22, 3.84, 42.59], [1.61, 0.88, 42.75], [1.61, 4.52, 41.83], [3.21, 2.02, 42.1], [3.22, 3.73, 41.06], [1.61, 0.86, 41.22], [3.21, 5.59, 40.07], [1.59, 2.76, 40.02], [1.6, 4.64, 38.94], [3.22, 1.85, 38.94], [3.22, 3.71, 38.17], [1.6, 0.92, 38.17], [1.6, 4.65, 37.4], [3.22, 1.85, 37.4], [3.22, 5.58, 36.29], [1.6, 2.78, 36.29], [3.22, 3.71, 35.18], [1.6, 0.92, 35.18], [1.6, 4.64, 34.41], [3.22, 1.85, 34.41], [3.22, 3.71, 33.63], [1.6, 0.92, 33.63], [3.22, 5.58, 32.52], [1.6, 2.78, 32.52], [1.6, 4.64, 31.41], [3.22, 1.85, 31.41], [3.22, 3.71, 30.64], [1.6, 0.92, 30.64], [1.61, 4.64, 29.88], [3.22, 1.85, 29.88], [3.21, 5.57, 28.79], [1.6, 2.8, 28.77], [3.21, 3.72, 27.65], [1.6, 0.94, 27.73], [1.6, 4.74, 26.81], [0.0, 1.73, 26.94], [0.02, 3.57, 26.14], [1.63, 0.99, 26.22], [1.63, 2.73, 25.45]], "relaxed_positions_A": [[0.0, 1.86, 7.15], [1.62, 2.79, 7.78], [1.62, 0.93, 8.44], [1.61, 2.79, 9.75], [1.62, 0.93, 10.41], [0.0, 1.86, 11.05], [1.61, 0.93, 12.36], [3.23, 1.86, 13.02], [1.61, 2.8, 13.68], [3.23, 1.86, 14.99], [1.61, 2.8, 15.65], [1.61, 0.93, 16.31], [1.61, 2.8, 17.63], [1.61, 0.93, 18.29], [3.23, 1.86, 18.95], [1.61, 0.94, 20.25], [3.23, 1.87, 20.93], [1.61, 2.77, 21.59], [3.23, 1.85, 22.98], [3.23, 5.58, 23.46], [1.61, 0.69, 24.3], [1.62, 4.66, 7.15], [0.0, 5.59, 7.78], [0.0, 3.73, 8.44], [0.0, 5.59, 9.75], [0.0, 3.73, 10.41], [1.61, 4.66, 11.05], [3.23, 3.73, 12.36], [1.61, 4.66, 13.02], [0.0, 5.59, 13.68], [1.61, 4.66, 14.99], [0.0, 5.59, 15.65], [3.23, 3.73, 16.31], [0.0, 5.59, 17.63], [0.0, 3.73, 18.29], [1.61, 4.66, 18.95], [3.23, 3.72, 20.26], [1.61, 4.65, 20.89], [3.23, 0.02, 21.54], [1.61, 4.66, 22.8], [1.61, 2.82, 23.63], [3.23, 3.88, 24.19], [3.23, 5.57, 43.33], [3.22, 3.84, 42.67], [1.62, 0.87, 42.83], [1.61, 4.52, 41.91], [3.22, 2.01, 42.18], [3.22, 3.73, 41.14], [1.61, 0.86, 41.3], [3.21, 5.58, 40.15], [1.6, 2.75, 40.1], [1.61, 4.64, 39.02], [3.22, 1.84, 39.02], [3.22, 3.71, 38.25], [1.61, 0.91, 38.25], [1.61, 4.64, 37.48], [3.22, 1.84, 37.48], [3.22, 5.57, 36.37], [1.61, 2.78, 36.37], [3.22, 3.71, 35.26], [1.61, 0.91, 35.26], [1.61, 4.64, 34.49], [3.22, 1.84, 34.49], [3.22, 3.71, 33.71], [1.61, 0.91, 33.71], [3.22, 5.57, 32.6], [1.61, 2.77, 32.6], [1.61, 4.64, 31.49], [3.22, 1.84, 31.49], [3.22, 3.71, 30.72], [1.61, 0.91, 30.72], [1.61, 4.64, 29.96], [3.22, 1.84, 29.96], [3.22, 5.56, 28.86], [1.6, 2.79, 28.83], [3.22, 3.71, 27.7], [1.61, 0.93, 27.78], [1.61, 4.74, 26.86], [0.0, 1.73, 26.99], [0.01, 3.58, 26.18], [1.62, 0.98, 26.26], [1.62, 2.73, 25.48]], "largest_force_eV_per_A": 0.027}, "notes_on_the_results": {"warnings": ["In the slab of LiO, the elements' potentials have shifted from the bulk's by amounts that differ by 0.32 eV, and their mean places its edges.", "LiO's bare levels, and so the dipole, are those of its partly filled plane, and may be far from a real surface's. So may the line-up, where the crystals hardly bond."]}, "run_times": ["structure search with the learned potential PET-MAD and D3 (82 atoms): 147 s on 16 vCPUs (Intel Xeon).", "r²SCAN+rVV10 potentials and edges of a bulk crystal in our DFT code, 2 runs (3 to 8 atoms): 4 s each on 16 vCPUs (AMD EPYC).", "HSE06 band edges of a bulk crystal in our DFT code, 2 runs (3 to 8 atoms): 3 to 4 s each on 16 vCPUs (AMD EPYC).", "r²SCAN+rVV10 relaxation of a slab in our DFT code, 3 runs (40 to 82 atoms): 23 to 59 s each on 16 vCPUs (AMD EPYC).", "r²SCAN+rVV10 single point of a slab in our DFT code, 3 runs (40 to 82 atoms): 15 to 27 s each on 16 vCPUs (AMD EPYC, Intel Xeon)."]}